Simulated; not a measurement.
{"material": "Im-3m Fe(110) on P2₁3 ZrOS(110)", "family": "metals on semiconductors and insulators", "design": {"substrate": "ZrOS", "film": "Fe", "fit": 1}, "method": "One abrupt interface between two stoichiometric slabs in vacuum, at 0 K, with the film strained to the substrate. Indices are on the axes of each space group's standard setting. Each crystal was relaxed beforehand in r²SCAN+rVV10 in VASP. The learned potential PET-MAD ranked its faces and endings, and with D3 chose the arrangement, and but for magnetic metals and some other magnets set the film's thinning and inner displacements and each slab's far face, which DFT holds as they are. r²SCAN+rVV10 in our DFT code (PAW, 480 eV, dipole correction) relaxed up to 6 Å on each side of the interface, and the same atoms of each slab alone, for up to three pairs of endings. The values are those of the pair with the highest work of separation less the cost of its two cuts, which is the potential's less what the bare slabs gain in DFT. Band edges are those of the unstrained bulk crystals in HSE06, plus any spin–orbit shift from r²SCAN in VASP, lined up by the atoms' potentials in each slab's middle, and followed to the interface along any field there.", "check_against_measurements": {"summary": "The barriers were compared with published measurements on 249 pairs, whatever face was measured and with a pair's two barriers related by its measured gap, and were 0.45 eV off for electrons and 0.53 for holes (root mean square), with the largest misses on wide gaps. Their differences between two substrates under one metal beat predicting none, though for electrons only narrowly without the gaps of over 5 eV, but those between two metals on one substrate didn't: they were 0.44 eV off against 0.38, though 70% of those measured at 0.2 eV or more had the right sign. The works were compared with those of 62 pairs, mostly from liquid drops on ceramics or glass and then raised by 28% (the median by which the solid metals' calculated surface energies exceed their liquids' measured surface tensions), and were 0.76 J/m² too high on average, most of all on nitrides, SiC and diamond, and their differences were worse than predicting none (1.04 against 0.54 J/m²). The dipole is unchecked. Where two metals' barriers were calculated to differ by 0.65 eV or more, the measured difference was typically a third of that, so a ranking of metals is the calculation's, and may not hold in real contacts. The 25 electron barriers that were calculated at 0.6 eV or less, with 1.5 eV or more for holes, were 0.5 eV too low on average. About a fifth of the library was added after this comparison: most of its magnets, ordered alloys and semimetals, every crystal of over 24 atoms, and those with Pr, Nd or a noble gas. Eleven electron barriers with those metals, seven of them Cr's, were then 0.77 eV off, or 0.43 without Cr on BN, which was 2.2 eV too low. Three more were stopped unfinished.", "properties": {"electron barrier": {"bar": "missed, with an error in a change of substrate of 0.63 eV, against a bar of 0.40 and 1.31 for predicting no change", "least_change_taken_as_resolved": "0.65 eV"}, "hole barrier": {"bar": "missed, with an error in a change of substrate of 0.80 eV, against a bar of 0.40 and 1.71 for predicting no change", "least_change_taken_as_resolved": "0.8 eV"}}, "failed": {"a barrier's change between two metals on one substrate": "an error of 0.44 eV, against a bar of 0.40 and 0.38 for predicting no change", "work of separation": "an error in a change of 1.04 J/m², against a bar of 0.45 and 0.54 for predicting no change"}}, "known_limit": "Against measurements of liquid metals on crystals with a gap, this method's works of separation did worse than predicting no change. They are those of ideal, clean faces, and can be many times the measured ones, above all on diamond, SiC and nitrides.", "warnings": ["Nothing tests how far the two crystals would react in time, or whether this interface could be grown. Other faces, endings or oxygen contents can give very different values."], "substrate": {"formula": "ZrOS", "space_group": "P2_13", "lattice_lengths_A": [5.708, 5.708, 5.708], "face": "(110)", "cells_in_the_ending": 1, "outer_planes_before_relaxing": "S, ZrOS at 0.7 Å, ZrO at 1.3 Å, ZrO at 2.0 Å", "on_the_relaxed_bare_face": "each element's outermost atom lies at a depth of 0.0 Å for S, 0.8 Å for O and 1.0 Å for Zr", "hse06_gap_eV": 3.48, "r2scan_rvv10_gap_without_spin_orbit_coupling_eV": 2.82, "spin_orbit_coupling_included": true, "bare_ionisation_energy_eV": 7.02, "bare_electron_affinity_eV": 3.54}, "film": {"formula": "Fe", "space_group": "Im-3m", "lattice_lengths_A": [2.855, 2.855, 2.855], "face": "(110)", "cells_in_the_ending": 1, "outer_planes_before_relaxing": "Fe, Fe at 2.0 Å", "note": "The lattice lengths are the unstrained crystal's, and the bare levels the strained film's.", "bare_work_function_eV": 5.02}, "fit": "8 cells of Fe(110) on 1 of ZrOS(110), with [001] along [001], in 46.1 Å² and 108 atoms; the film is strained by +0.0% and +0.0% in the plane and +0.0% along its normal", "values": {"electron_barrier_eV": 0.83, "hole_barrier_eV": 2.65, "work_of_separation_J_per_m2": 2.08, "shortest_distance_across_A": 2.22, "interface_dipole_eV": 0.66}, "standard_errors": {}, "definitions": {"electron_barrier_eV": "The substrate's conduction edge less the Fermi level.", "hole_barrier_eV": "The Fermi level less the substrate's valence edge.", "work_of_separation_J_per_m2": "The energy to part the interface into two relaxed slabs, with the film still strained.", "shortest_distance_across_A": "The shortest distance between an atom of the substrate and one of the film.", "interface_dipole_eV": "How far joining raises the film's levels against the substrate's, from where a common vacuum level puts them."}, "search": ["the learned potential PET-MAD, with D3's dispersion, relaxed 32 placings, and has a work of separation of 2.69 J/m² for this one", "ZrOS ends, before relaxing and in one cell of its face, in S, ZrOS at 0.7 Å, ZrO at 1.3 Å, ZrO at 2.0 Å", "the potential has no spin, and was given Cr in place of Fe", "in the search, ferromagnetic Fe kept its bulk's structure throughout"], "other_endings": [], "bonding": "shortest distance across 2.22 Å (Fe–S, the film's atom first); contacts within 1.17 times their covalent radii and 0.7 Å of both atoms' shortest: Fe–S 13.0 per nm² at 2.22–2.54 Å, Fe–Zr 8.7 per nm² at 2.64–3.00 Å", "structure": {"cell_A": [[5.708, 0.0, 0.0], [0.0, 8.072, 0.0], [0.0, 0.0, 44.8]], "symbols": "S Zr O S Zr O O Zr Zr O S S S Zr O S Zr O O Zr Zr O S S S Zr O S Zr O O Zr Zr O S S S Zr O S Zr O O Zr Zr O S S S Zr O S Zr O O Zr Zr O S S Fe Fe Fe Fe Fe Fe Fe Fe Fe Fe Fe Fe Fe Fe Fe Fe Fe Fe Fe Fe Fe Fe Fe Fe Fe Fe Fe Fe Fe Fe Fe Fe Fe Fe Fe Fe Fe Fe Fe Fe Fe Fe Fe Fe Fe Fe Fe Fe", "substrate_atoms": 60, "positions_from_the_learned_potential_A": [[5.12, 6.31, 6.89], [4.73, 0.52, 7.91], [2.35, 5.16, 7.66], [0.27, 2.59, 7.39], [3.85, 4.04, 8.22], [3.21, 1.99, 8.2], [0.64, 8.05, 8.93], [1.07, 5.97, 8.93], [1.82, 1.51, 9.64], [5.17, 4.8, 9.6], [3.31, 7.42, 9.69], [2.39, 4.02, 10.33], [5.21, 2.03, 10.94], [4.7, 4.63, 11.65], [2.31, 1.27, 11.65], [0.48, 6.72, 11.65], [3.88, 0.0, 12.22], [3.39, 6.05, 12.41], [0.54, 4.04, 12.9], [1.02, 2.02, 13.1], [1.83, 5.48, 13.67], [5.17, 0.76, 13.67], [3.33, 3.37, 13.67], [2.38, 0.0, 14.34], [5.24, 6.05, 15.02], [4.69, 0.57, 15.69], [2.31, 5.29, 15.69], [0.47, 2.69, 15.69], [3.88, 4.04, 16.26], [3.39, 2.02, 16.45], [0.54, 0.0, 16.94], [1.02, 6.05, 17.13], [1.83, 1.45, 17.7], [5.17, 4.8, 17.7], [3.33, 7.4, 17.7], [2.38, 4.04, 18.37], [5.24, 2.02, 19.05], [4.69, 4.61, 19.72], [2.31, 1.25, 19.72], [0.47, 6.72, 19.72], [3.88, 0.0, 20.29], [3.39, 6.05, 20.49], [0.54, 4.04, 20.98], [1.04, 2.04, 21.12], [1.83, 5.47, 21.73], [5.2, 0.73, 21.7], [3.34, 3.36, 21.77], [2.35, 0.01, 22.53], [5.16, 6.0, 23.09], [4.73, 0.53, 23.65], [2.27, 5.26, 23.77], [0.48, 2.68, 23.69], [3.87, 4.06, 24.33], [3.62, 2.0, 24.54], [0.31, 8.01, 25.15], [0.87, 5.98, 25.22], [1.89, 1.25, 25.35], [4.98, 4.89, 26.11], [3.22, 7.15, 25.92], [2.0, 3.75, 26.13], [1.92, 0.28, 37.91], [0.49, 0.28, 35.89], [1.92, 0.28, 33.87], [0.49, 0.28, 31.85], [1.92, 0.28, 29.83], [0.49, 0.28, 27.81], [1.92, 4.32, 37.91], [0.49, 4.32, 35.89], [1.92, 4.32, 33.87], [0.49, 4.32, 31.85], [1.92, 4.32, 29.83], [0.49, 4.32, 27.81], [3.35, 2.3, 37.91], [1.92, 2.3, 35.89], [3.35, 2.3, 33.87], [1.92, 2.3, 31.85], [3.35, 2.3, 29.83], [1.92, 2.3, 27.81], [4.77, 0.28, 37.91], [3.35, 0.28, 35.89], [4.77, 0.28, 33.87], [3.35, 0.28, 31.85], [4.77, 0.28, 29.83], [3.35, 0.28, 27.81], [3.35, 6.33, 37.91], [1.92, 6.33, 35.89], [3.35, 6.33, 33.87], [1.92, 6.33, 31.85], [3.35, 6.33, 29.83], [1.92, 6.33, 27.81], [4.77, 4.32, 37.91], [3.35, 4.32, 35.89], [4.77, 4.32, 33.87], [3.35, 4.32, 31.85], [4.77, 4.32, 29.83], [3.35, 4.32, 27.81], [0.49, 2.3, 37.91], [4.77, 2.3, 35.89], [0.49, 2.3, 33.87], [4.77, 2.3, 31.85], [0.49, 2.3, 29.83], [4.77, 2.3, 27.81], [0.49, 6.33, 37.91], [4.77, 6.33, 35.89], [0.49, 6.33, 33.87], [4.77, 6.33, 31.85], [0.49, 6.33, 29.83], [4.77, 6.33, 27.81]], "relaxed_positions_A": [[5.12, 6.31, 6.89], [4.73, 0.52, 7.91], [2.35, 5.16, 7.66], [0.27, 2.59, 7.39], [3.85, 4.04, 8.22], [3.21, 1.99, 8.2], [0.64, 8.05, 8.93], [1.07, 5.97, 8.93], [1.82, 1.51, 9.64], [5.17, 4.8, 9.6], [3.31, 7.42, 9.69], [2.39, 4.02, 10.33], [5.21, 2.03, 10.94], [4.7, 4.63, 11.65], [2.31, 1.27, 11.65], [0.48, 6.72, 11.65], [3.88, 0.0, 12.22], [3.39, 6.05, 12.41], [0.54, 4.04, 12.9], [1.02, 2.02, 13.1], [1.83, 5.48, 13.67], [5.17, 0.76, 13.67], [3.33, 3.37, 13.67], [2.38, 0.0, 14.34], [5.24, 6.05, 15.02], [4.69, 0.57, 15.69], [2.31, 5.29, 15.69], [0.47, 2.69, 15.69], [3.88, 4.04, 16.26], [3.39, 2.02, 16.45], [0.54, 0.0, 16.94], [1.02, 6.05, 17.13], [1.83, 1.45, 17.7], [5.17, 4.8, 17.7], [3.33, 7.4, 17.7], [2.38, 4.04, 18.37], [5.24, 2.02, 19.05], [4.69, 4.61, 19.72], [2.31, 1.25, 19.72], [0.47, 6.72, 19.72], [3.88, 0.0, 20.29], [3.39, 6.05, 20.49], [0.54, 4.04, 20.98], [1.03, 2.03, 21.16], [1.84, 5.47, 21.76], [5.17, 0.76, 21.72], [3.33, 3.36, 21.74], [2.38, 0.01, 22.45], [5.19, 6.05, 23.04], [4.71, 0.56, 23.72], [2.3, 5.27, 23.78], [0.51, 2.67, 23.73], [3.92, 4.05, 24.35], [3.55, 2.01, 24.6], [0.42, 8.04, 25.08], [0.93, 6.01, 25.19], [1.86, 1.37, 25.64], [5.12, 4.8, 25.77], [3.25, 7.29, 26.02], [2.19, 3.95, 26.39], [1.9, 0.35, 38.14], [0.47, 0.35, 36.12], [1.9, 0.35, 34.1], [0.47, 0.35, 32.09], [1.89, 0.36, 30.09], [0.47, 0.37, 28.1], [1.9, 4.39, 38.14], [0.47, 4.39, 36.12], [1.9, 4.39, 34.1], [0.47, 4.4, 32.08], [1.88, 4.41, 30.07], [0.41, 4.42, 27.91], [3.33, 2.37, 38.14], [1.9, 2.37, 36.12], [3.33, 2.37, 34.1], [1.89, 2.38, 32.09], [3.33, 2.39, 30.09], [1.84, 2.36, 28.08], [4.75, 0.35, 38.14], [3.33, 0.35, 36.12], [4.75, 0.35, 34.1], [3.33, 0.35, 32.09], [4.74, 0.36, 30.07], [3.28, 0.39, 28.07], [3.33, 6.41, 38.14], [1.9, 6.41, 36.12], [3.33, 6.41, 34.1], [1.89, 6.41, 32.07], [3.33, 6.41, 30.02], [1.88, 6.43, 27.97], [4.75, 4.39, 38.14], [3.33, 4.39, 36.12], [4.75, 4.39, 34.1], [3.33, 4.4, 32.07], [4.79, 4.41, 30.07], [3.41, 4.36, 28.2], [0.47, 2.37, 38.14], [4.75, 2.37, 36.12], [0.47, 2.37, 34.1], [4.75, 2.38, 32.1], [0.46, 2.38, 30.08], [4.75, 2.32, 28.04], [0.47, 6.41, 38.14], [4.75, 6.41, 36.12], [0.47, 6.41, 34.1], [4.75, 6.41, 32.07], [0.46, 6.42, 30.01], [4.74, 6.46, 27.89]], "largest_force_eV_per_A": 0.075}, "run_times": ["structure search with the learned potential PET-MAD and D3 (108 atoms): 152 s on 16 vCPUs (AMD EPYC).", "r²SCAN+rVV10 potentials and edges of a bulk crystal in our DFT code (12 atoms): 5 s on 16 vCPUs (AMD EPYC).", "HSE06 band edges of a bulk crystal in our DFT code (12 atoms): 12 s on 16 vCPUs (AMD EPYC).", "r²SCAN+rVV10 relaxation of a slab in our DFT code, 3 runs (48 to 108 atoms): 55 to 2,325 s each on 16 vCPUs (Intel Xeon).", "r²SCAN+rVV10 single point of a slab in our DFT code, 3 runs (48 to 108 atoms): 38 to 885 s each on 16 vCPUs (AMD EPYC, Intel Xeon)."]}